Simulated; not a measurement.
{"property": "nucleation of a metal on a surface: a small cluster", "metal": "Ti", "atoms": 2, "substrate": "Si(100)-(2×1), with one H on each dimer atom", "series": ["Ti clusters on Si(100)-(2×1), with one H on each dimer atom, by the number of atoms", "Clusters of 2 atoms on Si(100)-(2×1), with one H on each dimer atom, by the metal", "Clusters of 2 Ti atoms, by the substrate"], "slab": "The slab was cut from the bulk crystal, with 7 atomic layers and an H-capped back. The lowest 2 layers and their H are held. Its cell has 80 atoms. This is the flat monohydride, whereas a wafer that was last cleaned in HF is rougher and richer in H.", "method": "Plane-wave PAW DFT, with a dipole correction, a 2×2 k-mesh shifted off Γ and 0.03 eV of Gaussian smearing, from which the energies are extrapolated to none. r²SCAN+rVV10 (cutoff 510 eV) chose the structures. PBEsol (510 eV) and rev-vdW-DF2 (510 eV) relaxed those again wherever they give a value, with no wider search. All are on r²SCAN+rVV10's lattice. HSE06+D3(BJ) (510 eV) gives single points on r²SCAN+rVV10's structures. In the DFT code each final energy had a search for lower electronic states with collinear spins, which doesn't try every magnetic order. There is no spin–orbit, zero-point or thermal term, and no vibrations were calculated. The free atom is in each method's lowest state, which needn't be the real atom's.", "search": "The learned potentials PET-MAD-S v1.6.0 and PET-OMat-S v1.0.0 (with D3) and a third one relaxed 486 random, grown and altered starts, some of them as deep as the lone adatom, and any that split or came within 4.3 Å of its periodic image was dropped. r²SCAN+rVV10 at 450 eV on a 1×1 k-mesh shifted off Γ began to relax 20 of their low structures, and went on with 4, of which 2 had the full settings. A potential also chose some of the relaxations' steps, but every structure here ends on DFT's own forces (at most 0.06 eV/Å, or 0.08 in the other relaxed methods). The lone adatom was relaxed from a structure that another search had found.", "definitions": "On the learned potentials most of this metal's clusters break bonds of this surface, so flat and heaped ones aren't compared. The energies are of the lowest structure that was met by relaxing clusters onto the surface, and include any reaction, so the binding against free atoms is only a lower bound. A positive binding is a gain.", "known_errors": "This method missed our own marks against measurements. In r²SCAN+rVV10, dimers' binding on metals had a median error of 47% (0.09 eV; always guessing the measured median gives 34%), too strong in 6 of 14, with the right sign in 10 of 11 changes over 0.1 eV. Lone atoms' binding, nearly all on metals, had a median error of 26% (0.53 eV; always guessing the measured median gives 15%), too strong in 21 of 26, with the right sign in 48 of 62 changes over 0.1 eV. Whether the flat cluster of six is the lower gave the observed wetting in 50 of 59 pairs, and wrongly said 'wets' in 9 and 'does not wet' in 0, while guessing that metals alone are wetted gets 50. No nitride, silica or passivated face was among these. A search of twice the effort from another seed, on 5 random pairs of this sort, ended over 0.1 eV lower for 3 of 10 structures and as much higher for 1 (by at most 0.6 eV, or 4% of that one's binding against free atoms).", "doubts": ["Some of these results are doubtful; see the notes after them."], "energies_eV": {"binding per atom, against lone adatoms": {"r²SCAN+rVV10": 0.4, "PBEsol": 0.32, "rev-vdW-DF2": 0.41, "HSE06+D3(BJ)": 0.36}, "energy per atom over the bulk metal": {"r²SCAN+rVV10": 1.26, "PBEsol": 1.14, "rev-vdW-DF2": 1.31}, "binding per atom, against free atoms": {"r²SCAN+rVV10": 3.62, "PBEsol": 4.68, "rev-vdW-DF2": 4.07, "HSE06+D3(BJ)": 3.59}}, "agreement_on_the_sign": {"binding per atom, against lone adatoms": "all 4 methods agree"}, "structures_in_r²SCAN+rVV10": {"surface_cell_ang": [[10.87, 0.0], [0.0, 10.87]], "lowest": {"shape": "a line", "distances_between_neighbours_ang": [2.57], "each_atom's_nearest_in_the_slab_ang": ["H 1.85, H 1.86, Si 2.65, Si 2.67, Si 2.71, Si 2.82, Si 2.85, Si 2.88", "H 1.82, H 1.91, Si 2.43, Si 2.64, Si 2.65"], "heights_over_the_clean_slab's_highest_atom_but_H_ang": [-0.58, 1.22], "slab_bonds_parted": {"H–Si": 2}, "largest_move_of_a_slab_atom_but_H_ang": 0.29, "bader_charge_e": 2.47, "atoms'_Hirshfeld_moments_muB": [0.9, -1.1], "moment_of_the_cell_muB": 0.0, "highest_filled_and_lowest_empty_level_on_the_mesh_from_the_vacuum_eV": [-4.01, -3.48], "binding_within_the_cluster_lifted_off_and_frozen_eV": 1.42, "binding_of_that_frozen_cluster_to_the_slab_eV": 5.82, "distance_to_its_periodic_image_ang": 9.2, "atoms_from_its_middle_ang": ["Ti -0.91 -0.13 -0.90", "Ti 0.91 0.13 0.90"], "nearest_slab_atoms_ang": ["H -0.10 1.31 -0.05", "H -0.96 -0.26 0.94", "Si 0.83 -2.01 -0.23", "Si 1.70 -0.12 -1.61", "Si 3.30 0.77 -0.05", "Si 0.21 1.25 -2.89", "Si -1.06 -2.88 -1.50", "Si -2.58 -1.48 -2.77", "Si -1.24 2.67 -1.52", "Si -3.09 1.79 -0.29", "Si -4.02 -0.08 -1.46", "H -2.78 1.56 1.14", "Si -1.20 -0.13 -4.20"]}}, "states_in_HSE06+D3(BJ)": {"lowest": {"moment_of_the_cell_muB": 0.0, "highest_filled_and_lowest_empty_level_on_the_mesh_from_the_vacuum_eV": [-4.5, -3.27]}, "clean slab": {"band_edges_from_the_vacuum_on_a_2x2_mesh_through_Gamma_eV": [-5.43, -3.59]}}, "lone_adatom": {"binding_against_the_free_atom_eV": {"r²SCAN+rVV10": 3.22, "PBEsol": 4.36, "rev-vdW-DF2": 3.66, "HSE06+D3(BJ)": 3.23}, "in_r²SCAN+rVV10": {"each_atom's_nearest_in_the_slab_ang": ["H 2.00, H 2.00, Si 2.55, Si 2.56, Si 2.65, Si 2.65, Si 2.71, Si 2.71"], "heights_over_the_clean_slab's_highest_atom_but_H_ang": [-1.0], "slab_bonds_parted": {"Si–Si": 1}, "largest_move_of_a_slab_atom_but_H_ang": 1.17, "bader_charge_e": 1.29, "atoms'_Hirshfeld_moments_muB": [1.1], "moment_of_the_cell_muB": 2.0, "highest_filled_and_lowest_empty_level_on_the_mesh_from_the_vacuum_eV": [-4.57, -4.06]}}, "free_atom's_unpaired_electrons": {"r²SCAN+rVV10": 4.0, "PBEsol": 4.0, "rev-vdW-DF2": 3.5, "HSE06+D3(BJ)": 2.0}, "bulk_metal_cohesive_energy_eV": {"r²SCAN+rVV10": 4.88, "PBEsol": 5.82, "rev-vdW-DF2": 5.38}, "clean_slab_in_r²SCAN+rVV10": {"band_edges_from_the_vacuum_on_a_2x2_mesh_through_Gamma_eV": [-5.19, -3.77]}, "notes_on_the_results": {"doubts": ["The lone adatom lies 1.0 Å below the slab's highest atom but H, and so in the surface or a hollow of it.", "On the learned potentials, bonds of the slab parted under 100% of the clusters of four that were let down on it. Such structures are many, so a lower one may well have been missed, for the lone adatom too."]}, "run_times": ["relaxations with a learned potential, and not DFT, 3 runs (81 to 82 atoms): 7 to 12 s each on one shared H100.", "search for a cluster's structures on the learned potential PET-MAD-S v1.6.0, 2 runs (81 to 82 atoms): 300 to 742 s each on 8 vCPUs (AMD EPYC, Intel Xeon).", "search for a cluster's structures on the learned potential PET-OMat-S v1.0.0, 2 runs (81 to 82 atoms): 225 to 357 s each on 8 vCPUs (AMD EPYC, Intel Xeon).", "r²SCAN+rVV10 points of a first look at a cluster, in the DFT code, 11 runs (81 to 82 atoms): 97 to 280 s each on 8 vCPUs (AMD EPYC, AMD EPYC 9755, Intel Xeon).", "r²SCAN+rVV10 points of a first look at a cluster (first steps chosen on PET-MAD-S v1.6.0, corrected to them), in the DFT code, 5 runs (81 to 82 atoms): 83 to 412 s each on 8 vCPUs (AMD EPYC, AMD EPYC 9755, Intel Xeon).", "r²SCAN+rVV10 points of a first look at a cluster (first steps chosen on PET-OMat-S v1.0.0, corrected to them), in the DFT code, 4 runs (81 to 82 atoms): 82 to 147 s each on 8 vCPUs (AMD EPYC).", "r²SCAN+rVV10 points that relax a cluster (first steps chosen on PET-OMat-S v1.0.0, corrected to them), in the DFT code, 2 runs (81 to 82 atoms): 75 to 160 s each on 8 vCPUs (Intel Xeon).", "r²SCAN+rVV10 points that relax a cluster (first steps chosen on PET-MAD-S v1.6.0, corrected to them), in the DFT code (82 atoms): 73 s on 8 vCPUs (AMD EPYC).", "r²SCAN+rVV10 points that relax a cluster, in the DFT code, 2 runs (82 atoms): 218 to 219 s each on 8 vCPUs (AMD EPYC, Intel Xeon).", "r²SCAN+rVV10 points that relax a cluster, with the search for lower states (first steps chosen on PET-OMat-S v1.0.0, corrected to them), in the DFT code, 2 runs (81 to 82 atoms): 143 to 582 s each on 16 vCPUs (AMD EPYC, Intel Xeon).", "r²SCAN+rVV10 points that relax a cluster, with the search for lower states, in the DFT code (82 atoms): 240 s on 16 vCPUs (AMD EPYC).", "search for a cluster's structures at the lone adatom's depth, on the learned potential PET-MAD-S v1.6.0, 3 runs (82 atoms): 72 to 108 s each on 16 vCPUs (AMD EPYC, Intel Xeon).", "search for a cluster's structures at the lone adatom's depth, on the learned potential PET-OMat-S v1.0.0, 3 runs (82 atoms): 74 to 138 s each on 16 vCPUs (AMD EPYC).", "r²SCAN+rVV10 points of a first look at a cluster (first steps chosen on PET-MAD-S v1.6.0, corrected to them), in the DFT code, 3 runs (82 atoms): 17 to 20 s each on one H100.", "r²SCAN+rVV10 points of a first look at a cluster (first steps chosen on PET-OMat-S v1.0.0, corrected to them), in the DFT code, 4 runs (82 atoms): 16 to 25 s each on one H100.", "PBEsol points that relax a cluster, with the search for lower states (first steps chosen on PET-OMat-S v1.0.0, corrected to them), in the DFT code, 2 runs (81 to 82 atoms): 121 to 226 s each on 16 vCPUs (AMD EPYC, AMD EPYC 9755).", "rev-vdW-DF2 points that relax a cluster, with the search for lower states (first steps chosen on PET-OMat-S v1.0.0, corrected to them), in the DFT code, 2 runs (81 to 82 atoms): 175 to 220 s each on 16 vCPUs (AMD EPYC, Intel Xeon).", "HSE06+D3(BJ) single point of a cluster on its slab, with the search for lower states, in the DFT code, 2 runs (81 to 82 atoms): 750 to 1,277 s each on 32 vCPUs (AMD EPYC, Intel Xeon).", "r²SCAN+rVV10 single points of a cluster lifted off its slab, with the search for lower states, in the DFT code (2 atoms): 333 s on 8 vCPUs (AMD EPYC 9755).", "r²SCAN+rVV10 points that relax a cluster, with the search for lower states, in the DFT code, 2 runs (81 to 82 atoms): 16 to 26 s each on one H100.", "r²SCAN+rVV10 relaxation of a clean slab (80 atoms): 55 s on 16 vCPUs (AMD EPYC).", "test of whether clusters break a slab's bonds, on the learned potential PET-MAD-S v1.6.0 (84 atoms): 247 s on 4 vCPUs (AMD EPYC).", "test of whether clusters break a slab's bonds, on the learned potential PET-OMat-S v1.0.0 (84 atoms): 234 s on 4 vCPUs (AMD EPYC).", "drawing of a cluster's random starts, 5 runs (81 to 83 atoms): 1 to 2 s each on 4 vCPUs (AMD EPYC).", "PBEsol relaxation of a clean slab, 2 runs (80 atoms): 13 to 35 s each on 16 vCPUs (AMD EPYC).", "rev-vdW-DF2 relaxation of a clean slab, 2 runs (80 atoms): 22 to 52 s each on 16 vCPUs (AMD EPYC).", "PBEsol points that relax a cluster, with the search for lower states, in the DFT code (81 atoms): 15 s on one H100.", "rev-vdW-DF2 points that relax a cluster, with the search for lower states, in the DFT code (81 atoms): 17 s on one H100.", "HSE06+D3(BJ) single point of a cluster on its slab, with the search for lower states, in the DFT code (81 atoms): 34 s on one H100.", "r²SCAN+rVV10 single point of a clean slab, with the search for lower states, in the DFT code (80 atoms): 62 s on 16 vCPUs (AMD EPYC).", "r²SCAN+rVV10 states of a free atom in the DFT code (1 atoms): 75 s on 8 vCPUs (AMD EPYC).", "r²SCAN+rVV10 relaxation of a bulk metal in the DFT code (2 atoms): 17 s on 8 vCPUs (AMD EPYC).", "r²SCAN+rVV10 single point of a clean slab, for its band edges, in the DFT code (80 atoms): 10 s on one H200.", "PBEsol single point of a clean slab, with the search for lower states, in the DFT code (80 atoms): 42 s on 16 vCPUs (AMD EPYC).", "PBEsol states of a free atom in the DFT code (1 atoms): 69 s on 8 vCPUs (AMD EPYC).", "PBEsol relaxation of a bulk metal in the DFT code (2 atoms): 9 s on 8 vCPUs (AMD EPYC).", "rev-vdW-DF2 single point of a clean slab, with the search for lower states, in the DFT code (80 atoms): 49 s on 16 vCPUs (AMD EPYC).", "rev-vdW-DF2 states of a free atom in the DFT code (1 atoms): 124 s on 8 vCPUs (AMD EPYC).", "rev-vdW-DF2 relaxation of a bulk metal in the DFT code (2 atoms): 12 s on 8 vCPUs (AMD EPYC).", "HSE06+D3(BJ) single point of a clean slab, with the search for lower states, in the DFT code (80 atoms): 26 s on one H200.", "HSE06+D3(BJ) states of a free atom in the DFT code (1 atoms): 41 s on 8 vCPUs (AMD EPYC).", "HSE06+D3(BJ) single point of a clean slab, for its band edges, in the DFT code (80 atoms): 11 s on one H100."]}